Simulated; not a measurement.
{"series": "Adsorption of compounds of Mo on amorphous Al₂O₃ with 7.2 OH per nm², beyond DFT", "what_changes": "the ligands", "about": "These values are gathered from the members' own records, and the series may have further members that aren't given here. A pair of members is compared in the methods that have both. The methods disagree on it if two put it in opposite orders, each by more than any stated margin, and it's otherwise too close to tell if one is within that margin. Signs are counted likewise. A percentage is null where the mean size is within the margin. Agreement between methods doesn't show that they're right.", "quantities": [{"quantity": "adsorption energy, in eV", "methods_and_checks": ["Plane-wave PAW DFT, with one adsorbate in a periodic slab's cell. A learned potential proposed the poses, r²SCAN+rVV10 relaxed the best, and the other functionals took its lowest structure, which they relaxed again on metals and left as it was elsewhere, so another form may be lower in them. Each value is for the lowest structure found in which the adsorbate stays whole, counted from the clean slab and the free adsorbate, and is negative for binding. A member that reacted in every start, or in effect in its lowest structure, is missing. Reactions weren't searched for and no barrier was calculated, so a member with no remark on a lower product may be only metastable too. Members can also differ in their cell, as each one's coverage shows, and unlike surfaces in their slab's thickness and in how fully they're ended. The methods beyond DFT are single points on r²SCAN+rVV10's structures. The RPA takes the whole slab and PBEsol's orbitals, and rSE adds renormalised single excitations. A CCSD(T)-corrected value is RPA+rSE's on the slab, or failing that r²SCAN+rVV10's, plus CCSD(T)'s difference from it on a capped cluster."], "members": [{"member": "MoOCl4", "note": "0.9 per nm²; Mo bonded to the surface's O at 2.22 Å, hydrogen-bonded; counted from a metastable form of the clean slab; in r²SCAN+rVV10 its class is unchecked against measurements; in RPA+rSE its class is unchecked against measurements", "RPA+rSE": -1.69, "RPA": -1.32, "r²SCAN+rVV10": -1.6, "rev-vdW-DF2": -1.37, "RPBE-D3": -1.45, "HSE06-D3": -1.71, "ωB97M-V": -1.65}, {"member": "MoF6", "note": "0.9 per nm²; Mo bonded to the surface's O at 1.75 Å, hydrogen-bonded, with 2 Al–O and 3 O–H bonds of the slab opened, reaching below the outermost atoms; counted from another form of the clean slab, 0.15 eV below its first in r²SCAN+rVV10; counted from a metastable form of the clean slab; in r²SCAN+rVV10 its class is unchecked against measurements; its own record has a doubt; in RPA+rSE its class is unchecked against measurements. ", "RPA+rSE": -1.51, "RPA": -1.67, "r²SCAN+rVV10": -1.96, "rev-vdW-DF2": -1.37, "RPBE-D3": -0.96, "HSE06-D3": -1.92, "ωB97M-V": -1.99}], "agreement": {"margin": 0.05, "all methods": {"on_each_member's_sign": {"agree": 2, "disagree": 0}, "on_each_pair's_order": {"agree": 0, "disagree": 1}}, "RPA against RPA+rSE": {"on_each_member's_sign": {"agree": 2, "disagree": 0}, "on_each_pair's_order": {"agree": 0, "disagree": 1}, "mean_difference": 0.105, "mean_absolute_difference_as_percent_of_the_mean_size": 16.6, "mean_absolute_difference_in_changes_between_members_as_percent_of_their_mean_size": 294.4}, "r²SCAN+rVV10 against RPA+rSE": {"on_each_member's_sign": {"agree": 2, "disagree": 0}, "on_each_pair's_order": {"agree": 0, "disagree": 1}, "mean_difference": -0.18, "mean_absolute_difference_as_percent_of_the_mean_size": 16.9, "mean_absolute_difference_in_changes_between_members_as_percent_of_their_mean_size": 300.0}, "rev-vdW-DF2 against RPA+rSE": {"on_each_member's_sign": {"agree": 2, "disagree": 0}, "on_each_pair's_order": {"agree": 0, "disagree": 0, "too_close_to_tell": 1}, "mean_difference": 0.23, "mean_absolute_difference_as_percent_of_the_mean_size": 14.4, "mean_absolute_difference_in_changes_between_members_as_percent_of_their_mean_size": 100.0}, "RPBE-D3 against RPA+rSE": {"on_each_member's_sign": {"agree": 2, "disagree": 0}, "on_each_pair's_order": {"agree": 1, "disagree": 0}, "mean_difference": 0.395, "mean_absolute_difference_as_percent_of_the_mean_size": 24.7, "mean_absolute_difference_in_changes_between_members_as_percent_of_their_mean_size": 172.2}, "HSE06-D3 against RPA+rSE": {"on_each_member's_sign": {"agree": 2, "disagree": 0}, "on_each_pair's_order": {"agree": 0, "disagree": 1}, "mean_difference": -0.215, "mean_absolute_difference_as_percent_of_the_mean_size": 13.4, "mean_absolute_difference_in_changes_between_members_as_percent_of_their_mean_size": 216.7}, "ωB97M-V against RPA+rSE": {"on_each_member's_sign": {"agree": 2, "disagree": 0}, "on_each_pair's_order": {"agree": 0, "disagree": 1}, "mean_difference": -0.22, "mean_absolute_difference_as_percent_of_the_mean_size": 16.2, "mean_absolute_difference_in_changes_between_members_as_percent_of_their_mean_size": 288.9}}}]}